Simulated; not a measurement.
{"material": "R-3m As(0001) on F-43m GaAs(110)", "family": "metals on semiconductors and insulators", "design": {"substrate": "GaAs", "film": "As", "fit": 1}, "method": "One abrupt interface between two stoichiometric slabs in vacuum, at 0 K, with the film strained to the substrate. Indices are on the axes of each space group's standard setting. Each crystal was relaxed beforehand in r²SCAN+rVV10 in VASP. The learned potential PET-MAD ranked its faces and endings, and with D3 chose the arrangement, and but for magnetic metals and some other magnets set the film's thinning and inner displacements and each slab's far face, which DFT holds as they are. r²SCAN+rVV10 in our DFT code (PAW, 480 eV, dipole correction) relaxed up to 6 Å on each side of the interface, and the same atoms of each slab alone, for up to three pairs of endings. The values are those of the pair with the highest work of separation less the cost of its two cuts, which is the potential's less what the bare slabs gain in DFT. Band edges are those of the unstrained bulk crystals in HSE06, plus any spin–orbit shift from r²SCAN in VASP, lined up by the atoms' potentials in each slab's middle, and followed to the interface along any field there.", "check_against_measurements": {"summary": "The barriers were compared with published measurements on 249 pairs, whatever face was measured and with a pair's two barriers related by its measured gap, and were 0.45 eV off for electrons and 0.53 for holes (root mean square), with the largest misses on wide gaps. Their differences between two substrates under one metal beat predicting none, though for electrons only narrowly without the gaps of over 5 eV, but those between two metals on one substrate didn't: they were 0.44 eV off against 0.38, though 70% of those measured at 0.2 eV or more had the right sign. The works were compared with those of 62 pairs, mostly from liquid drops on ceramics or glass and then raised by 28% (the median by which the solid metals' calculated surface energies exceed their liquids' measured surface tensions), and were 0.76 J/m² too high on average, most of all on nitrides, SiC and diamond, and their differences were worse than predicting none (1.04 against 0.54 J/m²). The dipole is unchecked. Where two metals' barriers were calculated to differ by 0.65 eV or more, the measured difference was typically a third of that, so a ranking of metals is the calculation's, and may not hold in real contacts. The 25 electron barriers that were calculated at 0.6 eV or less, with 1.5 eV or more for holes, were 0.5 eV too low on average. About a fifth of the library was added after this comparison: most of its magnets, ordered alloys and semimetals, every crystal of over 24 atoms, and those with Pr, Nd or a noble gas. Eleven electron barriers with those metals, seven of them Cr's, were then 0.77 eV off, or 0.43 without Cr on BN, which was 2.2 eV too low. Three more were stopped unfinished.", "properties": {"electron barrier": {"bar": "missed, with an error in a change of substrate of 0.63 eV, against a bar of 0.40 and 1.31 for predicting no change", "least_change_taken_as_resolved": "0.65 eV"}, "hole barrier": {"bar": "missed, with an error in a change of substrate of 0.80 eV, against a bar of 0.40 and 1.71 for predicting no change", "least_change_taken_as_resolved": "0.8 eV"}}, "failed": {"a barrier's change between two metals on one substrate": "an error of 0.44 eV, against a bar of 0.40 and 0.38 for predicting no change", "work of separation": "an error in a change of 1.04 J/m², against a bar of 0.45 and 0.54 for predicting no change"}}, "known_limit": "Against measurements of liquid metals on crystals with a gap, this method's works of separation did worse than predicting no change. They are those of ideal, clean faces, and can be many times the measured ones, above all on diamond, SiC and nitrides. Our DFT code often warns that a k-mesh, which is shifted off Γ, lacks the crystal's symmetry. For 107 bulk crystals with that warning, the HSE06 gaps were within 0.1 eV of VASP's. Its effect on the slabs is untested.", "warnings": ["Nothing tests how far the two crystals would react in time, or whether this interface could be grown. Other faces, endings or oxygen contents can give very different values."], "caution": "Some of these results are doubtful; see the notes after them.", "substrate": {"formula": "GaAs", "space_group": "F-43m", "lattice_lengths_A": [5.65, 5.65, 5.65], "face": "(110)", "cells_in_the_ending": 1, "outer_planes_before_relaxing": "GaAs, GaAs at 2.0 Å", "on_the_relaxed_bare_face": "each element's outermost atom lies at a depth of 0.0 Å for As and 0.7 Å for Ga", "hse06_gap_eV": 1.31, "r2scan_rvv10_gap_without_spin_orbit_coupling_eV": 1.02, "spin_orbit_coupling_included": true, "bare_ionisation_energy_eV": 5.17, "bare_electron_affinity_eV": 3.86}, "film": {"formula": "As", "space_group": "R-3m", "lattice_lengths_A": [3.765, 3.765, 10.711], "face": "(0001)", "cells_in_the_ending": 1, "outer_planes_before_relaxing": "As, As at 1.3 Å", "note": "The lattice lengths are the unstrained crystal's, and the bare levels the strained film's.", "bare_work_function_eV": 4.57}, "fit": "11 cells of As(0001) on 6 of GaAs(110), with [41-50] along [1-1-1], in 135.4 Å² and 232 atoms; the film is strained by +3.4% and −3.0% in the plane and +0.2% along its normal", "values": {"electron_barrier_eV": 0.61, "hole_barrier_eV": 0.7, "work_of_separation_J_per_m2": 0.25, "shortest_distance_across_A": 3.23, "interface_dipole_eV": 0.1}, "standard_errors": {}, "definitions": {"electron_barrier_eV": "The substrate's conduction edge less the Fermi level.", "hole_barrier_eV": "The Fermi level less the substrate's valence edge.", "work_of_separation_J_per_m2": "The energy to part the interface into two relaxed slabs, with the film still strained.", "shortest_distance_across_A": "The shortest distance between an atom of the substrate and one of the film.", "interface_dipole_eV": "How far joining raises the film's levels against the substrate's, from where a common vacuum level puts them."}, "search": ["the learned potential PET-MAD, with D3's dispersion, relaxed 32 placings, and has a work of separation of 0.24 J/m² for this one", "GaAs ends, before relaxing and in one cell of its face, in GaAs, GaAs at 2.0 Å", "As ends, before relaxing and in one cell of its face, in As, As at 1.3 Å"], "other_endings": [], "bonding": "shortest distance across 3.23 Å (As–As, the film's atom first); contacts within 1.17 times their covalent radii and 0.7 Å of both atoms' shortest: none", "structure": {"cell_A": [[7.99, 5.65, 0.0], [-7.99, 11.299, 0.0], [0.0, 0.0, 51.2]], "symbols": "Ga As Ga As Ga As Ga As Ga As Ga As Ga As Ga As Ga As Ga As Ga As Ga As Ga As Ga As Ga As Ga As Ga As Ga As Ga As Ga As Ga As Ga As Ga As Ga As Ga As Ga As Ga As Ga As Ga As Ga As Ga As Ga As Ga As Ga As Ga As Ga As Ga As Ga As Ga As Ga As Ga As Ga As Ga As Ga As Ga As Ga As Ga As Ga As Ga As Ga As Ga As Ga As Ga As Ga As Ga As Ga As Ga As Ga As Ga As Ga As Ga As Ga As Ga As Ga As Ga As Ga As Ga As Ga As Ga As Ga As Ga As Ga As As As As As As As As As As As As As As As As As As As As As As As As As As As As As As As As As As As As As As As As As As As As As As As As As As As As As As As As As As As As As As As As As As As As As As As As As As As As As As As As As As As As As As As As As", "substrate_atoms": 144, "positions_from_the_learned_potential_A": [[-2.0, 8.07, 7.49], [-4.0, 6.88, 6.82], [-4.0, 5.66, 8.97], [-2.0, 9.9, 9.07], [-2.0, 8.46, 11.07], [-4.0, 7.04, 11.04], [-3.99, 5.65, 13.05], [-2.0, 9.89, 13.05], [-2.0, 8.47, 15.05], [-3.99, 7.06, 15.05], [-3.99, 5.65, 17.04], [-2.0, 9.89, 17.04], [-2.0, 8.47, 19.04], [-3.99, 7.06, 19.04], [-3.99, 5.65, 21.04], [-2.0, 9.89, 21.04], [-2.0, 8.47, 23.04], [-3.99, 7.06, 23.04], [-3.99, 5.65, 25.04], [-2.0, 9.88, 25.04], [-1.99, 8.51, 27.1], [-3.99, 7.08, 27.06], [4.0, 10.94, 28.71], [-1.96, 9.77, 29.22], [-2.0, 13.72, 7.49], [-4.0, 12.53, 6.82], [-4.0, 11.31, 8.97], [5.99, 4.25, 9.07], [-2.0, 14.11, 11.07], [-4.0, 12.69, 11.04], [-3.99, 11.3, 13.05], [5.99, 4.24, 13.05], [-2.0, 14.12, 15.05], [-3.99, 12.71, 15.05], [-3.99, 11.3, 17.04], [5.99, 4.24, 17.04], [-2.0, 14.12, 19.04], [-3.99, 12.71, 19.04], [-3.99, 11.3, 21.04], [5.99, 4.24, 21.04], [-2.0, 14.12, 23.04], [-3.99, 12.71, 23.04], [-4.0, 11.3, 25.01], [-2.0, 15.53, 25.03], [-2.01, 14.15, 27.08], [-4.01, 12.74, 27.01], [-3.99, 10.95, 28.6], [-2.01, 15.34, 29.24], [1.99, 2.42, 7.49], [-0.01, 1.23, 6.82], [-0.0, 0.01, 8.97], [1.99, 4.25, 9.07], [2.0, 2.81, 11.07], [-0.0, 1.39, 11.04], [0.0, 0.0, 13.05], [2.0, 4.24, 13.05], [2.0, 2.82, 15.05], [-0.0, 1.41, 15.05], [0.0, 0.0, 17.04], [2.0, 4.24, 17.04], [2.0, 2.82, 19.04], [0.0, 1.41, 19.04], [0.0, 0.0, 21.04], [2.0, 4.24, 21.04], [2.0, 2.82, 23.04], [-0.0, 1.41, 23.04], [-7.98, 11.29, 25.02], [1.99, 4.23, 25.04], [1.97, 2.86, 27.1], [-0.01, 1.42, 27.03], [-0.01, 16.56, 28.62], [1.96, 4.08, 29.26], [1.99, 8.07, 7.49], [-0.01, 6.88, 6.82], [-0.0, 5.66, 8.97], [1.99, 9.9, 9.07], [2.0, 8.46, 11.07], [-0.0, 7.04, 11.04], [0.0, 5.65, 13.05], [2.0, 9.89, 13.05], [2.0, 8.47, 15.05], [-0.0, 7.06, 15.05], [-0.0, 5.65, 17.04], [2.0, 9.89, 17.04], [2.0, 8.47, 19.04], [0.0, 7.06, 19.04], [0.0, 5.65, 21.04], [2.0, 9.89, 21.04], [2.0, 8.47, 23.04], [-0.0, 7.06, 23.04], [-0.01, 5.65, 25.03], [2.0, 9.87, 25.04], [2.01, 8.48, 27.08], [-0.0, 7.08, 27.04], [-0.03, 5.35, 28.73], [1.99, 9.69, 29.22], [1.99, 13.72, 7.49], [-0.01, 12.53, 6.82], [-0.0, 11.31, 8.97], [-6.0, 9.9, 9.07], [2.0, 14.11, 11.07], [-0.0, 12.69, 11.04], [0.0, 11.3, 13.05], [-5.99, 9.89, 13.05], [2.0, 14.12, 15.05], [0.0, 12.71, 15.05], [-0.0, 11.3, 17.04], [-5.99, 9.89, 17.04], [2.0, 14.12, 19.04], [0.0, 12.71, 19.04], [-0.0, 11.3, 21.04], [-5.99, 9.89, 21.04], [2.0, 14.12, 23.04], [-0.0, 12.71, 23.04], [0.01, 11.29, 25.01], [-5.99, 9.87, 25.05], [-5.97, 8.51, 27.11], [0.01, 12.75, 27.0], [0.04, 10.94, 28.57], [-5.97, 9.74, 29.27], [5.99, 8.07, 7.49], [3.99, 6.88, 6.82], [3.99, 5.66, 8.97], [-2.0, 4.25, 9.07], [5.99, 8.46, 11.07], [3.99, 7.04, 11.04], [3.99, 5.65, 13.05], [-2.0, 4.24, 13.05], [5.99, 8.47, 15.05], [3.99, 7.06, 15.05], [3.99, 5.65, 17.04], [-2.0, 4.24, 17.04], [5.99, 8.47, 19.04], [3.99, 7.06, 19.04], [3.99, 5.65, 21.04], [-2.0, 4.24, 21.04], [5.99, 8.47, 23.04], [3.99, 7.06, 23.04], [4.0, 5.64, 25.02], [-2.0, 4.22, 25.06], [-2.0, 2.85, 27.11], [4.01, 7.06, 27.02], [3.98, 5.28, 28.64], [-2.01, 4.05, 29.27], [-3.1, 14.71, 44.38], [2.73, 3.93, 43.09], [0.66, 4.47, 40.77], [-2.94, 14.76, 39.49], [2.86, 3.96, 37.19], [0.7, 4.49, 35.91], [-2.74, 14.79, 33.61], [3.14, 3.95, 32.22], [-3.83, 11.11, 44.38], [-5.99, 11.64, 43.09], [-0.06, 0.88, 40.77], [-3.67, 11.16, 39.49], [-5.86, 11.67, 37.19], [-0.02, 0.9, 35.92], [-3.55, 11.19, 33.61], [-5.66, 11.73, 32.28], [0.53, 15.73, 44.38], [6.36, 4.96, 43.09], [4.29, 5.5, 40.77], [0.69, 15.78, 39.49], [6.49, 4.99, 37.19], [4.34, 5.52, 35.92], [-7.13, 10.18, 33.59], [6.72, 5.04, 32.29], [-0.92, 8.54, 44.38], [-3.09, 9.07, 43.09], [-5.15, 9.61, 40.77], [-0.76, 8.59, 39.49], [-2.95, 9.1, 37.19], [-5.11, 9.62, 35.91], [-0.64, 8.54, 33.32], [-2.9, 9.13, 32.25], [-4.56, 7.52, 44.38], [1.27, 13.69, 43.09], [-0.79, 14.23, 40.77], [-4.4, 7.57, 39.49], [1.41, 13.72, 37.19], [-0.75, 14.24, 35.91], [-4.31, 7.53, 33.56], [1.51, 13.72, 32.33], [-0.2, 12.14, 44.38], [-2.36, 12.66, 43.09], [-4.42, 13.2, 40.77], [-0.04, 12.19, 39.49], [-2.22, 12.69, 37.19], [-4.38, 13.22, 35.91], [0.06, 12.18, 33.66], [-2.05, 12.73, 32.34], [1.98, 5.98, 44.38], [-0.18, 6.5, 43.09], [-2.24, 7.04, 40.77], [2.14, 6.03, 39.49], [-0.04, 6.53, 37.19], [-2.2, 7.05, 35.91], [2.28, 6.08, 33.28], [0.13, 6.57, 31.9], [-1.65, 4.95, 44.38], [-3.81, 5.47, 43.09], [2.12, 11.66, 40.77], [-1.49, 5.0, 39.49], [-3.68, 5.5, 37.19], [2.16, 11.68, 35.92], [-1.33, 5.04, 33.21], [-3.57, 5.63, 32.04], [2.71, 9.57, 44.38], [0.55, 10.1, 43.09], [-1.52, 10.64, 40.77], [2.87, 9.62, 39.49], [0.68, 10.13, 37.19], [-1.47, 10.64, 35.92], [3.02, 9.63, 33.28], [0.76, 10.25, 32.17], [1.26, 2.38, 44.38], [-0.91, 2.9, 43.09], [5.02, 9.1, 40.77], [1.41, 2.43, 39.49], [-0.77, 2.94, 37.19], [5.06, 9.12, 35.91], [1.59, 2.49, 33.52], [-0.52, 2.93, 32.08], [5.61, 7.0, 44.38], [3.45, 7.53, 43.09], [1.39, 8.07, 40.77], [5.77, 7.05, 39.49], [3.59, 7.56, 37.19], [1.43, 8.08, 35.91], [5.91, 7.14, 33.43], [3.81, 7.59, 31.99]], "relaxed_positions_A": [[-2.0, 8.07, 7.49], [-4.0, 6.88, 6.82], [-4.0, 5.66, 8.97], [-2.0, 9.9, 9.07], [-2.0, 8.46, 11.07], [-4.0, 7.04, 11.04], [-3.99, 5.65, 13.05], [-2.0, 9.89, 13.05], [-2.0, 8.47, 15.05], [-3.99, 7.06, 15.05], [-3.99, 5.65, 17.04], [-2.0, 9.89, 17.04], [-2.0, 8.47, 19.04], [-3.99, 7.06, 19.04], [-3.99, 5.65, 21.04], [-2.0, 9.89, 21.04], [-2.0, 8.47, 23.04], [-3.99, 7.06, 23.04], [-3.99, 5.65, 25.04], [-2.0, 9.88, 25.04], [-1.99, 8.51, 27.09], [-3.99, 7.08, 27.05], [4.0, 10.94, 28.7], [-1.96, 9.76, 29.22], [-2.0, 13.72, 7.49], [-4.0, 12.53, 6.82], [-4.0, 11.31, 8.97], [5.99, 4.25, 9.07], [-2.0, 14.11, 11.07], [-4.0, 12.69, 11.04], [-3.99, 11.3, 13.05], [5.99, 4.24, 13.05], [-2.0, 14.12, 15.05], [-3.99, 12.71, 15.05], [-3.99, 11.3, 17.04], [5.99, 4.24, 17.04], [-2.0, 14.12, 19.04], [-3.99, 12.71, 19.04], [-3.99, 11.3, 21.04], [5.99, 4.24, 21.04], [-2.0, 14.12, 23.04], [-3.99, 12.71, 23.04], [-4.0, 11.29, 25.01], [-2.0, 15.52, 25.04], [-2.01, 14.15, 27.08], [-4.01, 12.74, 27.0], [-3.98, 10.94, 28.6], [-2.01, 15.33, 29.24], [1.99, 2.42, 7.49], [-0.01, 1.23, 6.82], [-0.0, 0.01, 8.97], [1.99, 4.25, 9.07], [2.0, 2.81, 11.07], [-0.0, 1.39, 11.04], [0.0, 0.0, 13.05], [2.0, 4.24, 13.05], [2.0, 2.82, 15.05], [0.0, 1.41, 15.05], [0.0, 0.0, 17.04], [2.0, 4.24, 17.04], [2.0, 2.82, 19.04], [0.0, 1.41, 19.04], [0.0, 0.0, 21.04], [2.0, 4.24, 21.04], [2.0, 2.82, 23.04], [0.0, 1.41, 23.04], [-7.99, 11.29, 25.02], [1.99, 4.23, 25.04], [1.98, 2.86, 27.09], [-0.0, 1.42, 27.02], [-0.01, 16.56, 28.62], [1.97, 4.07, 29.25], [1.99, 8.07, 7.49], [-0.01, 6.88, 6.82], [-0.0, 5.66, 8.97], [1.99, 9.9, 9.07], [2.0, 8.46, 11.07], [-0.0, 7.04, 11.04], [0.0, 5.65, 13.05], [2.0, 9.89, 13.05], [2.0, 8.47, 15.05], [0.0, 7.06, 15.05], [0.0, 5.65, 17.04], [2.0, 9.89, 17.04], [2.0, 8.47, 19.04], [0.0, 7.06, 19.04], [0.0, 5.65, 21.04], [2.0, 9.89, 21.04], [2.0, 8.47, 23.04], [0.0, 7.06, 23.04], [-0.01, 5.64, 25.03], [2.0, 9.87, 25.05], [2.01, 8.49, 27.08], [-0.0, 7.08, 27.03], [-0.03, 5.34, 28.72], [2.0, 9.69, 29.23], [1.99, 13.72, 7.49], [-0.01, 12.53, 6.82], [-0.0, 11.31, 8.97], [-6.0, 9.9, 9.07], [2.0, 14.11, 11.07], [-0.0, 12.69, 11.04], [0.0, 11.3, 13.05], [-5.99, 9.89, 13.05], [2.0, 14.12, 15.05], [0.0, 12.71, 15.05], [0.0, 11.3, 17.04], [-5.99, 9.89, 17.04], [2.0, 14.12, 19.04], [0.0, 12.71, 19.04], [0.0, 11.3, 21.04], [-5.99, 9.89, 21.04], [2.0, 14.12, 23.04], [0.0, 12.71, 23.04], [0.0, 11.29, 25.02], [-5.99, 9.87, 25.05], [-5.98, 8.51, 27.11], [0.01, 12.75, 27.0], [0.04, 10.93, 28.57], [-5.97, 9.74, 29.26], [5.99, 8.07, 7.49], [3.99, 6.88, 6.82], [3.99, 5.66, 8.97], [-2.0, 4.25, 9.07], [5.99, 8.46, 11.07], [3.99, 7.04, 11.04], [3.99, 5.65, 13.05], [-2.0, 4.24, 13.05], [5.99, 8.47, 15.05], [3.99, 7.06, 15.05], [3.99, 5.65, 17.04], [-2.0, 4.24, 17.04], [5.99, 8.47, 19.04], [3.99, 7.06, 19.04], [3.99, 5.65, 21.04], [-2.0, 4.24, 21.04], [5.99, 8.47, 23.04], [3.99, 7.06, 23.04], [4.0, 5.64, 25.02], [-2.0, 4.22, 25.06], [-1.99, 2.85, 27.12], [4.0, 7.07, 27.02], [3.98, 5.27, 28.63], [-2.0, 4.05, 29.27], [-3.11, 14.69, 44.31], [2.72, 3.92, 43.02], [0.66, 4.46, 40.69], [-2.95, 14.74, 39.42], [2.86, 3.95, 37.12], [0.7, 4.49, 35.84], [-2.74, 14.79, 33.62], [3.13, 3.96, 32.26], [-3.83, 11.1, 44.31], [-6.0, 11.62, 43.02], [-0.07, 0.87, 40.69], [-3.68, 11.15, 39.42], [-5.86, 11.65, 37.12], [-0.02, 0.89, 35.85], [-3.54, 11.19, 33.6], [-5.66, 11.73, 32.29], [0.52, 15.72, 44.31], [6.35, 4.95, 43.02], [4.29, 5.49, 40.69], [0.68, 15.77, 39.42], [6.49, 4.98, 37.12], [4.33, 5.51, 35.85], [-7.12, 10.17, 33.59], [6.71, 5.05, 32.32], [-0.93, 8.53, 44.31], [-3.09, 9.06, 43.02], [-5.15, 9.6, 40.69], [-0.77, 8.58, 39.42], [-2.96, 9.09, 37.12], [-5.11, 9.62, 35.85], [-0.65, 8.56, 33.41], [-2.89, 9.14, 32.28], [-4.56, 7.5, 44.31], [1.27, 13.68, 43.02], [-0.8, 14.22, 40.69], [-4.4, 7.55, 39.42], [1.4, 13.71, 37.12], [-0.75, 14.24, 35.84], [-4.3, 7.55, 33.59], [1.54, 13.73, 32.33], [-0.2, 12.13, 44.31], [-2.36, 12.65, 43.02], [-4.43, 13.19, 40.69], [-0.04, 12.18, 39.42], [-2.23, 12.68, 37.12], [-4.38, 13.21, 35.85], [0.07, 12.2, 33.66], [-2.04, 12.74, 32.32], [1.98, 5.96, 44.31], [-0.19, 6.49, 43.02], [-2.25, 7.03, 40.69], [2.14, 6.01, 39.42], [-0.05, 6.52, 37.12], [-2.21, 7.05, 35.85], [2.28, 6.07, 33.36], [0.13, 6.58, 31.99], [-1.66, 4.94, 44.31], [-3.82, 5.46, 43.02], [2.11, 11.65, 40.69], [-1.5, 4.99, 39.42], [-3.68, 5.49, 37.12], [2.15, 11.68, 35.86], [-1.34, 5.02, 33.28], [-3.57, 5.63, 32.1], [2.7, 9.56, 44.31], [0.54, 10.08, 43.02], [-1.52, 10.62, 40.69], [2.86, 9.61, 39.42], [0.68, 10.11, 37.12], [-1.48, 10.65, 35.85], [3.0, 9.63, 33.33], [0.75, 10.25, 32.22], [1.25, 2.37, 44.31], [-0.91, 2.89, 43.02], [5.02, 9.08, 40.69], [1.41, 2.42, 39.42], [-0.78, 2.92, 37.12], [5.06, 9.11, 35.84], [1.59, 2.48, 33.55], [-0.53, 2.92, 32.13], [5.61, 6.99, 44.31], [3.45, 7.51, 43.02], [1.38, 8.06, 40.69], [5.77, 7.04, 39.42], [3.58, 7.54, 37.12], [1.42, 8.08, 35.84], [5.92, 7.13, 33.49], [3.8, 7.58, 32.06]], "largest_force_eV_per_A": 0.044}, "notes_on_the_results": {"warnings": ["As has few states at its Fermi level, which its faces, strain or doping can therefore move, and it's calculated without spin–orbit coupling."]}, "run_times": ["structure search with the learned potential PET-MAD and D3 (232 atoms): 387 s on 16 vCPUs (AMD EPYC).", "r²SCAN+rVV10 potentials and edges of a bulk crystal in our DFT code (2 atoms): 9 s on 16 vCPUs (Intel Xeon).", "HSE06 band edges of a bulk crystal in our DFT code (2 atoms): 11 s on 16 vCPUs (Intel Xeon).", "r²SCAN+rVV10 relaxation of a slab in our DFT code, 3 runs (88 to 232 atoms): 66 to 806 s each on 16 vCPUs (AMD EPYC, Intel Xeon).", "r²SCAN+rVV10 single point of a slab in our DFT code, 2 runs (144 to 232 atoms): 213 to 548 s each on 60 vCPUs (AMD EPYC, Intel Xeon).", "r²SCAN+rVV10 single point of a slab in our DFT code (88 atoms): 137 s on 16 vCPUs (AMD EPYC)."]}